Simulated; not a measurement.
{"material": "F-43m GaSb(100) on P4/nmm SnO(001)", "family": "junctions of semiconductors and insulators", "design": {"substrate": "SnO", "film": "GaSb", "fit": 1}, "method": "One abrupt interface between two stoichiometric slabs in vacuum, at 0 K, with the film strained to the substrate. Indices are on the axes of each space group's standard setting. Each crystal was relaxed beforehand in r²SCAN+rVV10 in VASP. The learned potential PET-MAD ranked its faces and endings, and with D3 chose the arrangement, and but for magnetic metals and some other magnets set the film's thinning and inner displacements and each slab's far face, which DFT holds as they are. r²SCAN+rVV10 in our DFT code (PAW, 480 eV, dipole correction) relaxed up to 6 Å on each side of the interface, and the same atoms of each slab alone, for up to three pairs of endings. The values are those of the pair with the highest work of separation less the cost of its two cuts, which is the potential's less what the bare slabs gain in DFT. Band edges are those of the unstrained bulk crystals in HSE06, plus any spin–orbit shift from r²SCAN in VASP, lined up by the atoms' potentials in each slab's middle, and followed to the interface along any field there.", "check_against_measurements": {"summary": "The valence offsets were compared with published measurements on 103 pairs, whatever face was measured, and the conduction offsets on 40, many of them derived from measured gaps. They were 0.91 and 0.93 eV off (root mean square). Half of the valence offsets were within 0.38 eV, but 19 missed by over 1 eV, and the worst by 3.9 eV. Sorted afterwards, those with a face that is said to be made neutral by a partly filled plane, or with a warning of a field, did no better than predicting no change, and those with a gap of over 6 eV were about 1.2 eV off. The work and the dipole are unchecked. About a fifth of the library was added after this comparison: most of its magnets, ordered alloys and semimetals, every crystal of over 24 atoms, and those with Pr, Nd or a noble gas.", "properties": {"valence offset": {"bar": "missed, with a mean error in a change of 0.92 eV, against a bar of 0.35 and 1.76 for predicting no change", "least_change_taken_as_resolved": "0.95 eV"}, "conduction offset": {"bar": "missed, with a mean error in a change of 0.70 eV, against a bar of 0.35 and 1.42 for predicting no change", "least_change_taken_as_resolved": "0.95 eV"}}}, "known_limit": "Our DFT code often warns that a k-mesh, which is shifted off Γ, lacks the crystal's symmetry. For 107 bulk crystals with that warning, the HSE06 gaps were within 0.1 eV of VASP's. Its effect on the slabs is untested.", "warnings": ["Nothing tests how far the two crystals would react in time, or whether this interface could be grown. Other faces, endings or oxygen contents can give very different values."], "caution": "Some of these results are doubtful; see the notes after them.", "substrate": {"formula": "SnO", "space_group": "P4/nmm", "lattice_lengths_A": [3.797, 3.797, 4.771], "face": "(001)", "cells_in_the_ending": 1, "outer_planes_before_relaxing": "Sn, O₂ at 1.2 Å, Sn at 2.3 Å", "on_the_relaxed_bare_face": "each element's outermost atom lies at a depth of 0.0 Å for Sn and 1.2 Å for O", "hse06_gap_eV": 0.24, "r2scan_rvv10_gap_without_spin_orbit_coupling_eV": -0.01, "spin_orbit_coupling_included": true, "bare_ionisation_energy_eV": 4.36, "bare_electron_affinity_eV": 4.12}, "film": {"formula": "GaSb", "space_group": "F-43m", "lattice_lengths_A": [6.11, 6.11, 6.11], "face": "(100)", "cells_in_the_ending": 2, "outer_planes_before_relaxing": "Ga, Sb₂ at 1.5 Å", "on_the_relaxed_bare_face": "each element's outermost atom lies at a depth of 0.0 Å for Ga and 0.1 Å for Sb", "note": "The lattice lengths are the unstrained crystal's, and the bare levels the strained film's.", "hse06_gap_eV": 0.61, "r2scan_rvv10_gap_without_spin_orbit_coupling_eV": 0.49, "spin_orbit_coupling_included": true, "bare_ionisation_energy_eV": 4.28, "bare_electron_affinity_eV": 3.67}, "fit": "4 cells of GaSb(100) on 5 of SnO(001), with [01-1] along [120], in 72.1 Å² and 164 atoms; the film is strained by −1.7% and −1.7% in the plane and +1.8% along its normal", "values": {"valence_offset_eV": 0.53, "conduction_offset_eV": 0.9, "work_of_separation_J_per_m2": 0.25, "shortest_distance_across_A": 2.96, "interface_dipole_eV": 0.45, "alignment": "a broken gap (type III), with the lower conduction edge in SnO and the higher valence edge in GaSb"}, "standard_errors": {"valence_offset_eV": 0.2, "conduction_offset_eV": 0.2, "interface_dipole_eV": 0.2}, "definitions": {"valence_offset_eV": "The film's valence edge less the substrate's.", "conduction_offset_eV": "The film's conduction edge less the substrate's.", "work_of_separation_J_per_m2": "The energy to part the interface into two relaxed slabs, with the film still strained.", "shortest_distance_across_A": "The shortest distance between an atom of the substrate and one of the film.", "interface_dipole_eV": "How far joining raises the film's levels against the substrate's, from where a common vacuum level puts them.", "standard_errors": "Rough allowances for tied endings, a field in a slab, charge in r²SCAN's bands or a semimetal's gap on the k-mesh. They aren't statistical, and leave out the method's own error."}, "search": ["the learned potential PET-MAD, with D3's dispersion, relaxed 32 placings of 2 pairs of endings, and has a work of separation of 0.27 J/m² for this one", "SnO ends, before relaxing and in one cell of its face, in Sn, O₂ at 1.2 Å, Sn at 2.3 Å", "GaSb(100) is made neutral by a partly filled outer plane, and ends, before relaxing and in 2 cells of its face, in Ga, Sb₂ at 1.5 Å"], "other_endings": ["in the same DFT with GaSb ending in Sb, Ga₂ at 1.5 Å, which ranks 0.08 J/m² behind: valence offset +0.20 eV, conduction offset +0.57 eV, dipole +0.76 eV and work of separation 0.41 J/m², with a bare ionisation energy of 4.92 eV for GaSb and Sb–Sn nearest across (its joined cell's furthest atom, of Ga, moved 0.85 Å; less sure, for a field in a slab, next to no gap in the joined cell and states deep in a bare slab's gap)"], "bonding": "shortest distance across 2.96 Å (Ga–Sn, the film's atom first); contacts within 1.17 times their covalent radii and 0.7 Å of both atoms' shortest: Ga–Sn 1.4 per nm² at 2.96 Å", "structure": {"cell_A": [[3.797, 7.594, 0.0], [-7.594, 3.797, 0.0], [0.0, 0.0, 60.48]], "symbols": "Sn O O Sn Sn O O Sn Sn O O Sn Sn O O Sn Sn O O Sn Sn O O Sn Sn O O Sn Sn O O Sn Sn O O Sn Sn O O Sn Sn O O Sn Sn O O Sn Sn O O Sn Sn O O Sn Sn O O Sn Sn O O Sn Sn O O Sn Sn O O Sn Sn O O Sn Sn O O Sn Sn O O Sn Sn O O Sn Sn O O Sn Sn O O Sn Sn O O Sn Ga Sb Sb Ga Ga Sb Sb Ga Ga Sb Sb Ga Ga Sb Sb Ga Ga Sb Sb Ga Ga Sb Sb Ga Ga Sb Sb Ga Ga Sb Sb Ga Ga Sb Sb Ga Ga Sb Sb Ga Ga Sb Sb Ga Ga Sb Sb Ga Ga Sb Sb Ga Ga Sb Sb Ga Ga Sb Sb Ga Ga Sb Sb Ga", "substrate_atoms": 100, "positions_from_the_learned_potential_A": [[-3.8, 5.7, 6.76], [-3.8, 3.8, 7.93], [-1.9, 5.7, 7.93], [-1.9, 3.8, 9.08], [-3.8, 5.7, 11.67], [-3.8, 3.8, 12.82], [-1.9, 5.7, 12.82], [-1.9, 3.8, 13.97], [-3.8, 5.7, 16.44], [-3.8, 3.8, 17.59], [-1.9, 5.7, 17.59], [-1.9, 3.8, 18.74], [-3.8, 5.7, 21.21], [-3.8, 3.8, 22.36], [-1.9, 5.7, 22.36], [-1.9, 3.8, 23.52], [-3.82, 5.64, 26.26], [-3.64, 3.73, 27.39], [-1.85, 5.75, 27.48], [-1.75, 3.71, 28.37], [-3.8, 9.5, 6.76], [-3.8, 7.6, 7.93], [-1.9, 9.5, 7.93], [-1.9, 7.6, 9.08], [-3.8, 9.49, 11.67], [-3.8, 7.59, 12.82], [-1.9, 9.49, 12.82], [-1.9, 7.59, 13.97], [-3.8, 9.49, 16.44], [-3.8, 7.59, 17.59], [-1.9, 9.49, 17.59], [-1.9, 7.59, 18.74], [-3.8, 9.49, 21.21], [-3.8, 7.59, 22.36], [-1.9, 9.49, 22.36], [-1.9, 7.59, 23.52], [-3.94, 9.54, 26.23], [-3.91, 7.61, 27.35], [-1.96, 9.46, 27.12], [-1.99, 7.73, 28.37], [-0.0, 1.9, 6.76], [-0.01, 0.0, 7.93], [-5.7, 5.7, 7.93], [-5.7, 3.8, 9.08], [-0.0, 1.9, 11.67], [0.0, 0.0, 12.82], [-5.7, 5.7, 12.82], [-5.7, 3.8, 13.97], [-0.0, 1.9, 16.44], [0.0, 0.0, 17.59], [-5.7, 5.7, 17.59], [-5.7, 3.8, 18.74], [-0.0, 1.9, 21.21], [0.0, 0.0, 22.36], [-5.7, 5.7, 22.36], [-5.7, 3.8, 23.52], [0.09, 1.77, 26.16], [3.75, 7.54, 27.48], [-5.67, 5.53, 27.41], [-5.68, 3.67, 28.59], [-0.0, 5.7, 6.76], [-0.01, 3.8, 7.93], [1.89, 5.7, 7.93], [1.89, 3.8, 9.08], [-0.0, 5.7, 11.67], [-0.0, 3.8, 12.82], [1.9, 5.7, 12.82], [1.9, 3.8, 13.97], [-0.0, 5.7, 16.44], [-0.0, 3.8, 17.59], [1.9, 5.7, 17.59], [1.9, 3.8, 18.74], [-0.0, 5.7, 21.21], [-0.0, 3.8, 22.36], [1.9, 5.7, 22.36], [1.9, 3.8, 23.52], [0.05, 5.78, 26.28], [0.04, 3.77, 27.17], [1.78, 5.79, 27.6], [1.83, 3.74, 28.59], [-3.8, 1.9, 6.76], [-0.01, 7.6, 7.93], [-1.9, 1.9, 7.93], [1.89, 7.6, 9.08], [-0.0, 9.49, 11.67], [-0.0, 7.59, 12.82], [-1.9, 1.9, 12.82], [1.9, 7.59, 13.97], [-0.0, 9.49, 16.44], [-0.0, 7.59, 17.59], [-1.9, 1.9, 17.59], [1.9, 7.59, 18.74], [-0.0, 9.49, 21.21], [-0.0, 7.59, 22.36], [-1.9, 1.9, 22.36], [1.9, 7.59, 23.52], [-3.76, 1.9, 26.15], [-0.01, 7.74, 27.52], [-1.81, 1.85, 27.24], [1.9, 7.72, 28.59], [0.92, 5.97, 53.72], [2.02, 8.19, 53.59], [-0.2, 3.76, 53.58], [-5.73, 6.92, 51.96], [-1.94, 5.02, 51.96], [-2.9, 3.13, 50.36], [-6.67, 5.01, 50.36], [-4.79, 4.07, 48.82], [-0.99, 2.17, 48.82], [1.86, 7.87, 47.26], [-0.04, 4.07, 47.26], [-0.04, 8.82, 45.7], [-3.84, 10.71, 45.7], [-2.89, 3.12, 44.15], [-6.69, 5.02, 44.15], [0.91, 5.97, 42.59], [-0.99, 2.17, 42.59], [1.86, 7.87, 41.04], [-0.04, 4.07, 41.04], [-0.04, 8.82, 39.48], [-1.94, 5.02, 39.48], [-2.89, 3.12, 37.93], [-6.69, 5.02, 37.93], [0.91, 5.97, 36.37], [-0.99, 2.17, 36.37], [1.91, 7.86, 34.85], [-0.04, 4.05, 34.83], [-5.72, 7.04, 33.16], [-2.02, 4.88, 33.28], [-3.47, 3.18, 31.81], [-6.59, 5.12, 31.55], [-1.38, 2.13, 30.7], [-4.78, 4.07, 53.72], [-3.67, 6.29, 53.59], [-2.09, 9.45, 53.58], [-0.04, 8.82, 51.96], [-3.84, 10.72, 51.96], [-4.8, 8.83, 50.36], [-0.98, 6.91, 50.36], [0.91, 5.97, 48.82], [-2.89, 7.87, 48.82], [-3.84, 5.97, 47.26], [-1.94, 9.76, 47.26], [-5.74, 6.92, 45.7], [-1.94, 5.02, 45.7], [-4.79, 8.82, 44.15], [-0.99, 6.92, 44.15], [-4.79, 4.07, 42.59], [-2.89, 7.87, 42.59], [-3.84, 5.97, 41.04], [-1.94, 9.76, 41.04], [-5.74, 6.92, 39.48], [-3.84, 10.71, 39.48], [-4.79, 8.82, 37.93], [-0.99, 6.92, 37.93], [-4.79, 4.07, 36.37], [-2.89, 7.87, 36.37], [-3.87, 6.0, 34.8], [-1.97, 9.76, 34.84], [-0.08, 8.69, 33.34], [-3.77, 10.85, 33.21], [-4.79, 9.01, 31.57], [-0.5, 6.51, 31.81], [-2.53, 7.84, 31.06]], "relaxed_positions_A": [[-3.8, 5.7, 6.76], [-3.8, 3.8, 7.93], [-1.9, 5.7, 7.93], [-1.9, 3.8, 9.08], [-3.8, 5.7, 11.67], [-3.8, 3.8, 12.82], [-1.9, 5.7, 12.82], [-1.9, 3.8, 13.97], [-3.8, 5.7, 16.44], [-3.8, 3.8, 17.59], [-1.9, 5.7, 17.59], [-1.9, 3.8, 18.74], [-3.8, 5.7, 21.21], [-3.8, 3.8, 22.36], [-1.9, 5.7, 22.36], [-1.9, 3.8, 23.52], [-3.83, 5.68, 25.96], [-3.75, 3.78, 27.12], [-1.93, 5.78, 27.14], [-1.84, 3.81, 28.25], [-3.8, 9.5, 6.76], [-3.8, 7.6, 7.93], [-1.9, 9.5, 7.93], [-1.9, 7.6, 9.08], [-3.8, 9.49, 11.67], [-3.8, 7.59, 12.82], [-1.9, 9.49, 12.82], [-1.9, 7.59, 13.97], [-3.8, 9.49, 16.44], [-3.8, 7.59, 17.59], [-1.9, 9.49, 17.59], [-1.9, 7.59, 18.74], [-3.8, 9.49, 21.21], [-3.8, 7.59, 22.36], [-1.9, 9.49, 22.36], [-1.9, 7.59, 23.52], [-3.9, 9.52, 25.98], [-3.9, 7.6, 27.1], [-1.94, 9.46, 27.01], [-2.0, 7.67, 28.19], [-0.0, 1.9, 6.76], [-0.01, 0.0, 7.93], [-5.7, 5.7, 7.93], [-5.7, 3.8, 9.08], [0.0, 1.9, 11.67], [0.0, 0.0, 12.82], [-5.7, 5.7, 12.82], [-5.7, 3.8, 13.97], [0.0, 1.9, 16.44], [0.0, 0.0, 17.59], [-5.7, 5.7, 17.59], [-5.7, 3.8, 18.74], [0.0, 1.9, 21.21], [0.0, 0.0, 22.36], [-5.7, 5.7, 22.36], [-5.7, 3.8, 23.52], [0.01, 1.85, 25.98], [3.78, 7.56, 27.18], [-5.69, 5.62, 27.13], [-5.69, 3.73, 28.29], [-0.0, 5.7, 6.76], [-0.01, 3.8, 7.93], [1.89, 5.7, 7.93], [1.89, 3.8, 9.08], [0.0, 5.7, 11.67], [0.0, 3.8, 12.82], [1.9, 5.7, 12.82], [1.9, 3.8, 13.97], [0.0, 5.7, 16.44], [0.0, 3.8, 17.59], [1.9, 5.7, 17.59], [1.9, 3.8, 18.74], [0.0, 5.7, 21.21], [0.0, 3.8, 22.36], [1.9, 5.7, 22.36], [1.9, 3.8, 23.52], [0.01, 5.77, 26.03], [0.0, 3.81, 27.01], [1.84, 5.74, 27.24], [1.82, 3.76, 28.3], [-3.8, 1.9, 6.76], [-0.01, 7.6, 7.93], [-1.9, 1.9, 7.93], [1.89, 7.6, 9.08], [0.0, 9.49, 11.67], [0.0, 7.59, 12.82], [-1.9, 1.9, 12.82], [1.9, 7.59, 13.97], [0.0, 9.49, 16.44], [0.0, 7.59, 17.59], [-1.9, 1.9, 17.59], [1.9, 7.59, 18.74], [0.0, 9.49, 21.21], [0.0, 7.59, 22.36], [-1.9, 1.9, 22.36], [1.9, 7.59, 23.52], [-3.75, 1.89, 26.0], [-0.03, 7.67, 27.28], [-1.85, 1.88, 27.15], [1.91, 7.63, 28.4], [1.05, 5.95, 53.81], [2.16, 8.17, 53.68], [-0.06, 3.74, 53.68], [-5.6, 6.9, 52.05], [-1.8, 5.0, 52.05], [-2.77, 3.11, 50.45], [-6.54, 4.99, 50.45], [-4.65, 4.05, 48.91], [-0.86, 2.15, 48.91], [1.99, 7.85, 47.35], [0.09, 4.05, 47.35], [0.09, 8.79, 45.8], [-3.71, 10.69, 45.8], [-2.76, 3.1, 44.24], [-6.55, 5.0, 44.24], [1.04, 5.95, 42.68], [-0.86, 2.15, 42.68], [1.99, 7.85, 41.13], [0.09, 4.05, 41.13], [0.09, 8.79, 39.57], [-1.81, 5.0, 39.57], [-2.76, 3.1, 38.02], [-6.55, 5.0, 38.02], [1.04, 5.95, 36.46], [-0.86, 2.15, 36.46], [2.03, 7.84, 34.91], [0.09, 4.04, 34.9], [-5.57, 6.99, 33.3], [-1.83, 4.97, 33.32], [-3.26, 3.22, 31.76], [-6.23, 4.92, 31.72], [-0.98, 2.11, 31.44], [-4.64, 4.05, 53.81], [-3.54, 6.27, 53.68], [-1.96, 9.43, 53.68], [0.1, 8.79, 52.05], [-3.7, 10.69, 52.05], [-4.66, 8.8, 50.45], [-0.85, 6.89, 50.45], [1.04, 5.95, 48.91], [-2.76, 7.85, 48.91], [-3.71, 5.95, 47.35], [-1.81, 9.74, 47.35], [-5.6, 6.9, 45.8], [-1.81, 5.0, 45.8], [-4.65, 8.79, 44.24], [-0.86, 6.9, 44.24], [-4.65, 4.05, 42.68], [-2.76, 7.85, 42.68], [-3.71, 5.95, 41.13], [-1.81, 9.74, 41.13], [-5.6, 6.9, 39.57], [-3.71, 10.69, 39.57], [-4.65, 8.79, 38.02], [-0.86, 6.9, 38.02], [-4.65, 4.05, 36.46], [-2.76, 7.85, 36.46], [-3.7, 5.97, 34.89], [-1.81, 9.72, 34.92], [0.07, 8.72, 33.38], [-3.66, 10.7, 33.32], [-4.85, 9.0, 31.62], [-0.38, 6.61, 31.74], [-2.55, 7.84, 31.1]], "largest_force_eV_per_A": 0.147}, "notes_on_the_results": {"warnings": ["r²SCAN all but closes SnO's gap, so its edges are less sure.", "GaSb's bare levels, and so the dipole, are those of its partly filled plane, and may be far from a real surface's. So may the line-up, where the crystals hardly bond.", "In r²SCAN's narrower gaps the two crystals' bands overlap, so charge that passes between them may make the offsets too small.", "The joined cell has rearranged, moving an atom of Ga in GaSb by 1.2 Å, and another search could end elsewhere.", "Alone, the slab of GaSb has rearranged, moving an atom of Ga by 1.3 Å, much as in the joined cell. Its bare levels are that slab's, and the work is measured against it."]}, "run_times": ["structure search with the learned potential PET-MAD and D3 (164 atoms): 389 s on 16 vCPUs (AMD EPYC).", "r²SCAN+rVV10 potentials and edges of a bulk crystal in our DFT code, 2 runs (2 to 4 atoms): 4 to 7 s each on 16 vCPUs (AMD EPYC, Intel Xeon).", "HSE06 band edges of a bulk crystal in our DFT code, 2 runs (2 to 4 atoms): 8 s each on 16 vCPUs (AMD EPYC).", "r²SCAN+rVV10 relaxation of a slab in our DFT code, 5 runs (64 to 164 atoms): 81 to 1,127 s each on 16 vCPUs (AMD EPYC, Intel Xeon).", "r²SCAN+rVV10 single point of a slab in our DFT code, 2 runs (164 atoms): 266 to 299 s each on 60 vCPUs (AMD EPYC).", "r²SCAN+rVV10 single point of a slab in our DFT code, 3 runs (64 to 100 atoms): 63 to 164 s each on 16 vCPUs (AMD EPYC, Intel Xeon)."]}